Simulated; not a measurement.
{"formula": "Sc3Pd", "space_group": "Pnma", "property": "plasma frequency and Fermi velocity", "method": {"name": "r²SCAN", "program": "The DFT code and BoltzTraP2 26.3.1", "known_error": "In our tests on 28 metals, its plasma frequencies missed the measured ones by 13% in the median and were mostly too high, most of all in the magnets Fe and FeSn, at 1.7 and 2.6 times the measured."}, "notes": ["BoltzTraP2 interpolated the bands from 1840 irreducible k-points. The sums over the Fermi surface are at 300 K, without spin–orbit coupling. The plasma frequency is Drude's, unscreened. All electrons are taken to have one mean free path λ, which isn't calculated. Correlations that make electrons heavier are left out."], "values": {"plasma_frequency_eV": 1.94, "rms_fermi_velocity_1e5_m_per_s": 1.62, "resistivity_times_mean_free_path_1e-16_ohm_m2": 23.3, "lowest_plasma_frequency_eV": 1.8, "highest_plasma_frequency_eV": 2.08, "resistivity_times_mean_free_path_along_best_axis_1e-16_ohm_m2": 18.9, "resistivity_times_mean_free_path_along_worst_axis_1e-16_ohm_m2": 27.2}, "structure": {"cell": {"a": 6.383, "b": 8.871, "c": 6.151}, "sites": [["Sc", "4c", 0.0189, 0.25, 0.1023], ["Sc", "8d", 0.193, 0.0522, 0.6964], ["Pd", "4c", 0.4238, 0.25, 0.9739]], "relaxed_in": "r²SCAN", "starting_structure": "a guess, made by putting other elements into a structure that a learned potential had relaxed, and scaling its cell"}, "ground_state": {"method": "r²SCAN", "program": "dft", "energy_above_hull_meV_per_atom": 35, "magnetic_order": "none"}, "notes_on_the_results": {"notes": ["The plasma frequency is 2.08 eV along a, 1.92 along c and 1.80 along b, with a root mean square of 1.94. On their own k-mesh, these sums have 1.19 states per eV and atom at the Fermi level.", "The resistivity times λ is 18.9 × 10⁻¹⁶ Ω m² along a, 25.6 along b and 27.2 along c, with a harmonic mean of 23.3."]}, "run_times": {"this_property": ["r²SCAN single point with band energies, 10 runs (16 atoms, 144 k-points): from 12 s (bands at 50 k-points) to 61 s (bands at 920 k-points) on 16 vCPUs (AMD EPYC), summing to 5.8 min.", "BoltzTraP2, band interpolation and Boltzmann transport, 5 runs (16 atoms, 12 bands): from 2 s (50 irreducible k-points) to 17 s (1,840 irreducible k-points) on 4 vCPUs (AMD EPYC), summing to 34 s.", "Together these used 96 vCPU-minutes."]}}